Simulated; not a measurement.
{"property": "migration barrier, by several methods", "host": "CsCl", "host_structure": "CsCl-type", "defect": "vacancy of Cl", "charge": 1, "unpaired_electrons": 0, "definition": "One hop of an atom of Cl into the fully charged vacancy, over the shortest distance between two sites of that element (in r²SCAN's perfect crystal, 4.14 Å), counted from the lower of its two ends. It had one elastic band, and no other path or form was sought, so it needn't be the barrier to long-range diffusion. That charge needn't be the stable one.", "in_every_method": "The structures are r²SCAN's, in fixed supercells on the host's r²SCAN lattice, and the other methods' values are at those. A method shares the doubts of those that it builds on. There is no zero-point, thermal or spin–orbit term, and the two functionals have no added dispersion term. The supercells have no spin polarisation. A charged cell has a uniform background, and no correction, which would nearly cancel in a barrier.", "check_against_measurements": "The measured barriers were in cubic halides, LiH, MgO and SrTiO₃, and all but one were under 1 eV, so they say little of other oxides, nitrides or higher charges, whose errors may be several times as large.", "methods": [{"method": "r²SCAN", "program": "dft", "how": "Plane-wave PAW DFT at 520 eV, in 250 sites. The structures were relaxed with Γ alone, and the value is from single points with one mean-value k-point.", "known_error": "It missed 18 measured barriers of vacancies in simple salts and oxides by 0.10 eV on average (at worst 0.34 too low).", "barrier_eV": 0.37, "energies_of_the_band's_images_as_relaxed_eV": [0.0, 0.09, 0.29, 0.36, 0.29, 0.09, 0.0]}, {"method": "HSE06", "program": "dft", "how": "r²SCAN's value, plus the change from r²SCAN to HSE06 in self-consistent single points, in 54 sites at 520 eV with one mean-value k-point.", "known_error": "It missed 18 measured barriers of vacancies in simple salts and oxides by 0.12 eV on average (at worst 0.38 too low).", "barrier_eV": 0.29}, {"method": "RPA+ on r²SCAN's orbitals", "program": "dft", "how": "r²SCAN's value, plus the change from r²SCAN to exact exchange with random-phase correlation and a local short-range correction, evaluated once on r²SCAN's orbitals. That is for the whole cell of 54 sites at 500 eV, without the cores' correlation, at the one k-point (½, ½, 0).", "known_error": "It missed 18 measured barriers of vacancies in simple salts and oxides by 0.09 eV on average (at worst 0.33 too low). Another k-point moved its change by up to 0.24 eV in a test with a small gap, and by 0.03 or less in four others.", "barrier_eV": 0.35, "each_run_with_its_scf": ["10.7 minutes on 32 vCPUs, with 16 GiB", "12.0 minutes on 32 vCPUs, with 16 GiB"]}, {"method": "RPA+ on HSE06's orbitals", "program": "dft", "how": "HSE06's value, plus the change from HSE06 to exact exchange with random-phase correlation and a local short-range correction, evaluated once on HSE06's orbitals. That is for the whole cell of 54 sites at 500 eV, without the cores' correlation, at the one k-point (½, ½, 0).", "known_error": "It missed 18 measured barriers of vacancies in simple salts and oxides by 0.09 eV on average (at worst 0.34 too low). Other k-points moved its change by up to 0.05 eV in five hops in Si and Ge.", "barrier_eV": 0.35, "each_run_with_its_scf": ["13.4 minutes on 32 vCPUs, with 20 GiB", "13.3 minutes on 32 vCPUs, with 20 GiB"]}, {"method": "CCSD(T) embedded in RPA+", "program": "dft", "how": "The value in RPA+ on HSE06's orbitals, plus the change when coupled cluster with singles, doubles and perturbative triples replaces it for 72 electrons on and around 1 Cl and 8 Cs, in the same cell and at the same k-point. It keeps about 8 to 11 virtual natural orbitals for each occupied one, with an MP2 correction for more. The rest of the crystal stays in RPA+.", "known_error": "It missed 18 measured barriers of vacancies in simple salts and oxides by 0.09 eV on average (at worst 0.34 too low). A larger region or more virtual orbitals moved it by up to 0.03 eV in five simple closed-shell hops.", "barrier_eV": 0.33, "each_run_with_its_scf_and_rpa": ["82.3 minutes on 60 vCPUs, with 52 GiB", "68.5 minutes on 60 vCPUs, with 52 GiB"]}], "warnings_in_those_runs": {"correlation_precision": "With these settings, the correlated method runs partly below double precision."}, "structures": {"about": "r²SCAN's places in the smaller cell, in Å, of the atoms near the change, at the minimum and then at the saddle, where like atoms are paired by nearness. A star marks CCSD(T)'s region.", "unit_cell_ang": [[4.14, 0.0, 0.0], [0.0, 4.14, 0.0], [0.0, 0.0, 4.14]], "supercell_ang": [[12.421, 0.0, 0.0], [0.0, 12.421, 0.0], [0.0, 0.0, 12.421]], "atoms": ["Cl* 0.00 0.00 0.00 → 1.90 0.00 0.00", "Cs* 1.81 2.16 -2.16 → 1.90 2.27 -2.27", "Cs* 1.81 2.16 2.16 → 1.90 2.27 2.27", "Cs* 1.81 -2.16 -2.16 → 1.90 -2.27 -2.27", "Cs* 1.81 -2.16 2.16 → 1.90 -2.27 2.27", "Cs* -2.24 -2.07 -2.07 → -2.28 -2.14 -2.14", "Cs* -2.24 2.07 2.07 → -2.28 2.14 2.14", "Cs* -2.24 -2.07 2.07 → -2.28 -2.14 2.14", "Cs* -2.24 2.07 -2.07 → -2.28 2.14 -2.14"]}, "run_times": ["r²SCAN relaxation of the crystal, in the DFT code (2 atoms): 10 s on 16 vCPUs (AMD EPYC).", "r²SCAN relaxation, in the DFT code, 4 runs (53 to 249 atoms): 16 to 124 s each on 16 vCPUs (AMD EPYC).", "r²SCAN elastic band, in the DFT code, 2 runs (53 to 249 atoms): 34 to 310 s each on 32 vCPUs (AMD EPYC).", "r²SCAN single point, in the DFT code, 4 runs (53 to 249 atoms): 10 to 211 s each on 16 vCPUs (AMD EPYC).", "HSE06 single point, in the DFT code, 2 runs (53 atoms): 53 to 76 s each on 16 vCPUs (AMD EPYC).", "RPA+ single point on r²SCAN's orbitals, in the DFT code, 2 runs (53 atoms): 646 to 722 s each on 32 vCPUs (AMD EPYC).", "RPA+ single point on HSE06's orbitals, in the DFT code, 2 runs (53 atoms): 803 to 805 s each on 32 vCPUs (AMD EPYC).", "CCSD(T) within RPA+ single point on HSE06's orbitals, in the DFT code, 2 runs (53 atoms): 4,110 to 4,937 s each on 60 vCPUs (Intel Xeon)."]}